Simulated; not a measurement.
{"series": "Thermal ALD from Ni(iPr-amd)2 and SiH3N(CH3)2", "what_changes": "the film or its face", "about": "These values are gathered from the members' own records, and the series may have further members that aren't given here. A pair of members is compared in the methods that have both. The methods disagree on it if two put it in opposite orders, each by more than any stated margin, and it's otherwise too close to tell if one is within that margin. Signs are counted likewise. A percentage is null where the mean size is within the margin. Agreement between methods doesn't show that they're right.", "quantities": [{"quantity": "the lowest temperature at which the precursor by itself goes on depositing its metal, or a carbide, nitride, oxide or phosphide of it, in K", "methods_and_checks": ["Our own mean-field simulations of thermal ALD on one face of the film, every 25 °C from 50 to 650 °C, with rate constants from plane-wave DFT: rev-vdW-DF2's structures and vibrations, and each functional's single points. Doses are 10 Pa of the precursor for 2 s and 100 Pa of each co-reactant for 10 s. optB88-vdW is close kin to rev-vdW-DF2, and RPBE has no dispersion, which can give a molecule a false barrier to landing. The model has only the film's own surface and buries free carbon only where a quantity says so, so it can miss the decomposition that ends a real window. It assumes that by-products never return, so that an uphill cycle can run, that a dose of Si or B limits itself, and that just one layer of a compound film can react in a cycle, and mixes freely. It also assumes that H and a co-reactant's own species don't crowd the precursor's, though in DFT's layers they do. Many windows rest on that, so a note gives rev-vdW-DF2's value with shared crowding where it differs. Each cycle has its own list of steps, whose choice can change a carbon-bearing precursor's growth hundreds of times, and decide whether there is any. A full layer can jam, since a step's products need their whole size in it, which can give a false lack of growth. Growth can be very sensitive to those sizes: making one residue 7% smaller cut one cycle's a hundredfold, and giving fragments that differ only in H their own sizes, in place of one, moved some onsets by over 200 K, in several functionals alike. Growth counts as the film's where it's near its composition, the precursor doesn't go on depositing with its residues, and no one foreign solid stays favoured, with over one atom a nm² of its foreign elements on the face, through all the doses (in unlimited growth, the precursor's) of the last cycle, or of most of the last ones where they swing. One usually is after some dose, so a real film may be impure. Growth doesn't count as self-limited where a longer dose of the precursor, or of a co-reactant with Al or Zn, was found to raise the deposit steeply, to several layers. All four functionals put every checked deposition from a halide, a carbonyl or RuO4 too far uphill, by about half of its enthalpy's mean size, so a lack of growth, or etching, may be false even where they agree. This model missed our pass mark against published processes (70% of each outcome right, and temperatures within 50 K, better than guessing their median and 75% in order). So did an earlier version, whose cases guided its changes. It ran at its own doses, on flat faces, and is fitted to no case, but wasn't built blind to any. Growth counted, self-limited or not, at any temperature that the paper tried, unless one foreign solid stayed favoured. The figures are rev-vdW-DF2's. Its new cases are too few for a pass. Of 6 processes that grew the metal, it grew it in 3, but all of those are just old cases with one more dose. In 6 that grew an oxide or a nitride, it grew no metal, but nothing else either. For 7 precursors, its temperatures of decomposition were a mean 219 K from the published ones (42% of the absolute temperature; +162 K with its sign), or 120 K (23%; +40 K) if their carbon can become graphite, against 85 K for guessing their median. Many of the published ones are only upper bounds, and one is disputed. On the old cases, which are no test of the changes, it grew the metal in 19 of the 24 that did (RPBE in 4, and rev-vdW-DF2 in 2 if every adsorbate crowds every other), and wrongly in 3 of the 11 that didn't. It was off by 78 K (16%; +58 K) in 18 lowest reported temperatures of growth, against 47 K for guessing, and by 267 K (50%; +255 K) in 8 of decomposition, or 126 K (24%; +37 K) with graphite, against 86 K. Temperatures outside 50 to 650 °C count as those ends, and without graphite 9 of the 15 precursors didn't decompose below 650 °C. Most of the processes that grew the metal burn the ligands of Ru, Rh or Ir, and none confirms the model's growth from a chloride, or of a silicide or an aluminide. The model also missed our pass mark on published processes for Co, Cu, Ni, Pt, W and four nitrides, with no silicide or aluminide among them. They were listed beforehand, but the model was then changed after runs on closely related cycles, and a few weren't calculated. In rev-vdW-DF2 it grew the metal in 13 of 15 that did (7 if every adsorbate crowds every other, and 4 in RPBE), though two of those were only a Cu precursor's own decomposition. The count stayed at 13 until more of nitrogen's steps were added, which made it 14, but that came after these results had been seen, so the gain is no test. It grew the metal in just 2 of 12 more that had been set aside as poorer tests. It grew a conducting nitride in 2 of 10 that did, and only from 450 °C. Of 28 that gave an oxide, another nitride or nothing, it wrongly grew the conductor in 11 (4 with that crowding), and nothing in 14. With O₂ or O₃ as the only co-reactant, all 12 processes of Co, Cu, Ni and W really gave oxides, but it gave the metal in 7. It was off by a mean 122 K (23% of the absolute temperature; +89 K with its sign) in 11 lowest reported temperatures of growth, most of all on the nitrides, against 79 K for guessing their median. In 11 temperatures of decomposition, many only bounds and none on Cu or Ni, it was off by 264 K (51%; +264 K), or 135 K (26%; +84 K) with graphite, against 66 K. Those figures count as 650 °C the 2 that didn't grow below that, and the 7 that didn't decompose (1 with graphite)."], "members": [{"member": "NiSi(010)", "note": "No temperature can be given in optB88-vdW and RPBE. Any metal from the precursor by itself grows at this compound face's rates, though it would soon cover the face, so such growth may be false. At 325 to 400 °C in rev-vdW-DF2; 400 to 550 °C in r²SCAN+rVV10; 350 to 400 °C in optB88-vdW the deposit rises in step with the precursor's dose, though the precursor alone deposits almost nothing. That run has only the shared steps, and may crowd the precursor's own O, N or Si differently, so either result may be false. As the precursor lands, a ligand already lets go of much of its hold on the metal, so its binding includes that, and its first barriers aren't those of the whole molecule. Whether a search finds such a form is partly chance, and can make similar precursors' binding differ by over 2 eV. The precursor's carbon has no sink in the model's main runs, so any that stays shuts the face, and limits the growth by assumption. A lack of deposition by the precursor alone, or a window's upper end, is therefore no sign that it's stable. In the other limit, if its carbon can also become graphite with no barrier, which may be too easy, the precursor alone still stops up to 650 °C in rev-vdW-DF2. Other residues, or fragments that don't reach bare C, can still shut the face, so that is no sign of stability either.", "rev-vdW-DF2": 873.0, "r²SCAN+rVV10": 923.0}, {"member": "NiSi(111)", "note": "No temperature can be given in rev-vdW-DF2, r²SCAN+rVV10 and RPBE. Any metal from the precursor by itself grows at this compound face's rates, though it would soon cover the face, so such growth may be false. At 550 to 600 °C in optB88-vdW the deposit rises in step with the precursor's dose, though the precursor alone deposits almost nothing. That run has only the shared steps, and may crowd the precursor's own O, N or Si differently, so either result may be false. As the precursor lands, a ligand already lets go of much of its hold on the metal, so its binding includes that, and its first barriers aren't those of the whole molecule. Whether a search finds such a form is partly chance, and can make similar precursors' binding differ by over 2 eV. The precursor's carbon has no sink in the model's main runs, so any that stays shuts the face, and limits the growth by assumption. A lack of deposition by the precursor alone, or a window's upper end, is therefore no sign that it's stable. Only bare C atoms and chains become graphite, so any other fragments can jam the face, and delay that by over 100 K.", "optB88-vdW": 748.0}, {"member": "NiSi₂(111)", "note": "No temperature can be given in RPBE. With shared crowding, 773 K. Any metal from the precursor by itself grows at this compound face's rates, though it would soon cover the face, so such growth may be false. As the precursor lands, a ligand already lets go of much of its hold on the metal, so its binding includes that, and its first barriers aren't those of the whole molecule. Whether a search finds such a form is partly chance, and can make similar precursors' binding differ by over 2 eV. The precursor's carbon has no sink in the model's main runs, so any that stays shuts the face, and limits the growth by assumption. A lack of deposition by the precursor alone, or a window's upper end, is therefore no sign that it's stable. Only bare C atoms and chains become graphite, so any other fragments can jam the face, and delay that by over 100 K.", "r²SCAN+rVV10": 673.0}, {"member": "δ-Ni₂Si(100)", "note": "No temperature can be given in RPBE. Perhaps lower in optB88-vdW. With shared crowding, 323 K. Any metal from the precursor by itself grows at this compound face's rates, though it would soon cover the face, so such growth may be false. The precursor's carbon has no sink in the model's main runs, so any that stays shuts the face, and limits the growth by assumption. A lack of deposition by the precursor alone, or a window's upper end, is therefore no sign that it's stable. In the other limit, if its carbon can also become graphite with no barrier, which may be too easy, the precursor alone first goes on depositing at 200 °C in rev-vdW-DF2. Only bare C atoms and chains become graphite, so any other fragments can jam the face, and delay that by over 100 K.", "rev-vdW-DF2": 473.0, "r²SCAN+rVV10": 548.0, "optB88-vdW": 323.0}]}, {"quantity": "the lowest temperature at which one dose of the precursor by itself leaves a C atom a nm² in broken ligands, in K", "methods_and_checks": ["Our own mean-field simulations of thermal ALD on one face of the film, every 25 °C from 50 to 650 °C, with rate constants from plane-wave DFT: rev-vdW-DF2's structures and vibrations, and each functional's single points. Doses are 10 Pa of the precursor for 2 s and 100 Pa of each co-reactant for 10 s. optB88-vdW is close kin to rev-vdW-DF2, and RPBE has no dispersion, which can give a molecule a false barrier to landing. The model has only the film's own surface and buries free carbon only where a quantity says so, so it can miss the decomposition that ends a real window. It assumes that by-products never return, so that an uphill cycle can run, that a dose of Si or B limits itself, and that just one layer of a compound film can react in a cycle, and mixes freely. It also assumes that H and a co-reactant's own species don't crowd the precursor's, though in DFT's layers they do. Many windows rest on that, so a note gives rev-vdW-DF2's value with shared crowding where it differs. Each cycle has its own list of steps, whose choice can change a carbon-bearing precursor's growth hundreds of times, and decide whether there is any. A full layer can jam, since a step's products need their whole size in it, which can give a false lack of growth. Growth can be very sensitive to those sizes: making one residue 7% smaller cut one cycle's a hundredfold, and giving fragments that differ only in H their own sizes, in place of one, moved some onsets by over 200 K, in several functionals alike. Growth counts as the film's where it's near its composition, the precursor doesn't go on depositing with its residues, and no one foreign solid stays favoured, with over one atom a nm² of its foreign elements on the face, through all the doses (in unlimited growth, the precursor's) of the last cycle, or of most of the last ones where they swing. One usually is after some dose, so a real film may be impure. Growth doesn't count as self-limited where a longer dose of the precursor, or of a co-reactant with Al or Zn, was found to raise the deposit steeply, to several layers. All four functionals put every checked deposition from a halide, a carbonyl or RuO4 too far uphill, by about half of its enthalpy's mean size, so a lack of growth, or etching, may be false even where they agree. This model missed our pass mark against published processes (70% of each outcome right, and temperatures within 50 K, better than guessing their median and 75% in order). So did an earlier version, whose cases guided its changes. It ran at its own doses, on flat faces, and is fitted to no case, but wasn't built blind to any. Growth counted, self-limited or not, at any temperature that the paper tried, unless one foreign solid stayed favoured. The figures are rev-vdW-DF2's. Its new cases are too few for a pass. Of 6 processes that grew the metal, it grew it in 3, but all of those are just old cases with one more dose. In 6 that grew an oxide or a nitride, it grew no metal, but nothing else either. For 7 precursors, its temperatures of decomposition were a mean 219 K from the published ones (42% of the absolute temperature; +162 K with its sign), or 120 K (23%; +40 K) if their carbon can become graphite, against 85 K for guessing their median. Many of the published ones are only upper bounds, and one is disputed. On the old cases, which are no test of the changes, it grew the metal in 19 of the 24 that did (RPBE in 4, and rev-vdW-DF2 in 2 if every adsorbate crowds every other), and wrongly in 3 of the 11 that didn't. It was off by 78 K (16%; +58 K) in 18 lowest reported temperatures of growth, against 47 K for guessing, and by 267 K (50%; +255 K) in 8 of decomposition, or 126 K (24%; +37 K) with graphite, against 86 K. Temperatures outside 50 to 650 °C count as those ends, and without graphite 9 of the 15 precursors didn't decompose below 650 °C. Most of the processes that grew the metal burn the ligands of Ru, Rh or Ir, and none confirms the model's growth from a chloride, or of a silicide or an aluminide. The model also missed our pass mark on published processes for Co, Cu, Ni, Pt, W and four nitrides, with no silicide or aluminide among them. They were listed beforehand, but the model was then changed after runs on closely related cycles, and a few weren't calculated. In rev-vdW-DF2 it grew the metal in 13 of 15 that did (7 if every adsorbate crowds every other, and 4 in RPBE), though two of those were only a Cu precursor's own decomposition. The count stayed at 13 until more of nitrogen's steps were added, which made it 14, but that came after these results had been seen, so the gain is no test. It grew the metal in just 2 of 12 more that had been set aside as poorer tests. It grew a conducting nitride in 2 of 10 that did, and only from 450 °C. Of 28 that gave an oxide, another nitride or nothing, it wrongly grew the conductor in 11 (4 with that crowding), and nothing in 14. With O₂ or O₃ as the only co-reactant, all 12 processes of Co, Cu, Ni and W really gave oxides, but it gave the metal in 7. It was off by a mean 122 K (23% of the absolute temperature; +89 K with its sign) in 11 lowest reported temperatures of growth, most of all on the nitrides, against 79 K for guessing their median. In 11 temperatures of decomposition, many only bounds and none on Cu or Ni, it was off by 264 K (51%; +264 K), or 135 K (26%; +84 K) with graphite, against 66 K. Those figures count as 650 °C the 2 that didn't grow below that, and the 7 that didn't decompose (1 with graphite)."], "members": [{"member": "NiSi(010)", "note": "Perhaps lower in rev-vdW-DF2, r²SCAN+rVV10, optB88-vdW and RPBE. Any metal from the precursor by itself grows at this compound face's rates, though it would soon cover the face, so such growth may be false. At 325 to 400 °C in rev-vdW-DF2; 400 to 550 °C in r²SCAN+rVV10; 350 to 400 °C in optB88-vdW the deposit rises in step with the precursor's dose, though the precursor alone deposits almost nothing. That run has only the shared steps, and may crowd the precursor's own O, N or Si differently, so either result may be false. As the precursor lands, a ligand already lets go of much of its hold on the metal, so its binding includes that, and its first barriers aren't those of the whole molecule. Whether a search finds such a form is partly chance, and can make similar precursors' binding differ by over 2 eV. The precursor's carbon has no sink in the model's main runs, so any that stays shuts the face, and limits the growth by assumption. A lack of deposition by the precursor alone, or a window's upper end, is therefore no sign that it's stable. In the other limit, if its carbon can also become graphite with no barrier, which may be too easy, the precursor alone still stops up to 650 °C in rev-vdW-DF2. Other residues, or fragments that don't reach bare C, can still shut the face, so that is no sign of stability either.", "rev-vdW-DF2": 323.0, "r²SCAN+rVV10": 323.0, "optB88-vdW": 323.0, "RPBE": 323.0}, {"member": "NiSi(111)", "note": "None up to 923 K in RPBE. Perhaps lower in rev-vdW-DF2, r²SCAN+rVV10 and optB88-vdW. Any metal from the precursor by itself grows at this compound face's rates, though it would soon cover the face, so such growth may be false. At 550 to 600 °C in optB88-vdW the deposit rises in step with the precursor's dose, though the precursor alone deposits almost nothing. That run has only the shared steps, and may crowd the precursor's own O, N or Si differently, so either result may be false. As the precursor lands, a ligand already lets go of much of its hold on the metal, so its binding includes that, and its first barriers aren't those of the whole molecule. Whether a search finds such a form is partly chance, and can make similar precursors' binding differ by over 2 eV. The precursor's carbon has no sink in the model's main runs, so any that stays shuts the face, and limits the growth by assumption. A lack of deposition by the precursor alone, or a window's upper end, is therefore no sign that it's stable. Only bare C atoms and chains become graphite, so any other fragments can jam the face, and delay that by over 100 K.", "rev-vdW-DF2": 323.0, "r²SCAN+rVV10": 323.0, "optB88-vdW": 323.0}, {"member": "NiSi₂(111)", "note": "None up to 923 K in RPBE. Any metal from the precursor by itself grows at this compound face's rates, though it would soon cover the face, so such growth may be false. As the precursor lands, a ligand already lets go of much of its hold on the metal, so its binding includes that, and its first barriers aren't those of the whole molecule. Whether a search finds such a form is partly chance, and can make similar precursors' binding differ by over 2 eV. The precursor's carbon has no sink in the model's main runs, so any that stays shuts the face, and limits the growth by assumption. A lack of deposition by the precursor alone, or a window's upper end, is therefore no sign that it's stable. Only bare C atoms and chains become graphite, so any other fragments can jam the face, and delay that by over 100 K."}, {"member": "δ-Ni₂Si(100)", "note": "None up to 923 K in RPBE. Perhaps lower in rev-vdW-DF2, r²SCAN+rVV10 and optB88-vdW. Any metal from the precursor by itself grows at this compound face's rates, though it would soon cover the face, so such growth may be false. The precursor's carbon has no sink in the model's main runs, so any that stays shuts the face, and limits the growth by assumption. A lack of deposition by the precursor alone, or a window's upper end, is therefore no sign that it's stable. In the other limit, if its carbon can also become graphite with no barrier, which may be too easy, the precursor alone first goes on depositing at 200 °C in rev-vdW-DF2. Only bare C atoms and chains become graphite, so any other fragments can jam the face, and delay that by over 100 K.", "rev-vdW-DF2": 323.0, "r²SCAN+rVV10": 323.0, "optB88-vdW": 323.0}]}, {"quantity": "the lowest temperature at which the precursor by itself goes on depositing if its carbon can also become graphite with no barrier, in K", "methods_and_checks": ["Our own mean-field simulations of thermal ALD on one face of the film, every 25 °C from 50 to 650 °C, with rate constants from plane-wave DFT: rev-vdW-DF2's structures and vibrations, and each functional's single points. Doses are 10 Pa of the precursor for 2 s and 100 Pa of each co-reactant for 10 s. optB88-vdW is close kin to rev-vdW-DF2, and RPBE has no dispersion, which can give a molecule a false barrier to landing. The model has only the film's own surface and buries free carbon only where a quantity says so, so it can miss the decomposition that ends a real window. It assumes that by-products never return, so that an uphill cycle can run, that a dose of Si or B limits itself, and that just one layer of a compound film can react in a cycle, and mixes freely. It also assumes that H and a co-reactant's own species don't crowd the precursor's, though in DFT's layers they do. Many windows rest on that, so a note gives rev-vdW-DF2's value with shared crowding where it differs. Each cycle has its own list of steps, whose choice can change a carbon-bearing precursor's growth hundreds of times, and decide whether there is any. A full layer can jam, since a step's products need their whole size in it, which can give a false lack of growth. Growth can be very sensitive to those sizes: making one residue 7% smaller cut one cycle's a hundredfold, and giving fragments that differ only in H their own sizes, in place of one, moved some onsets by over 200 K, in several functionals alike. Growth counts as the film's where it's near its composition, the precursor doesn't go on depositing with its residues, and no one foreign solid stays favoured, with over one atom a nm² of its foreign elements on the face, through all the doses (in unlimited growth, the precursor's) of the last cycle, or of most of the last ones where they swing. One usually is after some dose, so a real film may be impure. Growth doesn't count as self-limited where a longer dose of the precursor, or of a co-reactant with Al or Zn, was found to raise the deposit steeply, to several layers. All four functionals put every checked deposition from a halide, a carbonyl or RuO4 too far uphill, by about half of its enthalpy's mean size, so a lack of growth, or etching, may be false even where they agree. This model missed our pass mark against published processes (70% of each outcome right, and temperatures within 50 K, better than guessing their median and 75% in order). So did an earlier version, whose cases guided its changes. It ran at its own doses, on flat faces, and is fitted to no case, but wasn't built blind to any. Growth counted, self-limited or not, at any temperature that the paper tried, unless one foreign solid stayed favoured. The figures are rev-vdW-DF2's. Its new cases are too few for a pass. Of 6 processes that grew the metal, it grew it in 3, but all of those are just old cases with one more dose. In 6 that grew an oxide or a nitride, it grew no metal, but nothing else either. For 7 precursors, its temperatures of decomposition were a mean 219 K from the published ones (42% of the absolute temperature; +162 K with its sign), or 120 K (23%; +40 K) if their carbon can become graphite, against 85 K for guessing their median. Many of the published ones are only upper bounds, and one is disputed. On the old cases, which are no test of the changes, it grew the metal in 19 of the 24 that did (RPBE in 4, and rev-vdW-DF2 in 2 if every adsorbate crowds every other), and wrongly in 3 of the 11 that didn't. It was off by 78 K (16%; +58 K) in 18 lowest reported temperatures of growth, against 47 K for guessing, and by 267 K (50%; +255 K) in 8 of decomposition, or 126 K (24%; +37 K) with graphite, against 86 K. Temperatures outside 50 to 650 °C count as those ends, and without graphite 9 of the 15 precursors didn't decompose below 650 °C. Most of the processes that grew the metal burn the ligands of Ru, Rh or Ir, and none confirms the model's growth from a chloride, or of a silicide or an aluminide. The model also missed our pass mark on published processes for Co, Cu, Ni, Pt, W and four nitrides, with no silicide or aluminide among them. They were listed beforehand, but the model was then changed after runs on closely related cycles, and a few weren't calculated. In rev-vdW-DF2 it grew the metal in 13 of 15 that did (7 if every adsorbate crowds every other, and 4 in RPBE), though two of those were only a Cu precursor's own decomposition. The count stayed at 13 until more of nitrogen's steps were added, which made it 14, but that came after these results had been seen, so the gain is no test. It grew the metal in just 2 of 12 more that had been set aside as poorer tests. It grew a conducting nitride in 2 of 10 that did, and only from 450 °C. Of 28 that gave an oxide, another nitride or nothing, it wrongly grew the conductor in 11 (4 with that crowding), and nothing in 14. With O₂ or O₃ as the only co-reactant, all 12 processes of Co, Cu, Ni and W really gave oxides, but it gave the metal in 7. It was off by a mean 122 K (23% of the absolute temperature; +89 K with its sign) in 11 lowest reported temperatures of growth, most of all on the nitrides, against 79 K for guessing their median. In 11 temperatures of decomposition, many only bounds and none on Cu or Ni, it was off by 264 K (51%; +264 K), or 135 K (26%; +84 K) with graphite, against 66 K. Those figures count as 650 °C the 2 that didn't grow below that, and the 7 that didn't decompose (1 with graphite)."], "members": [{"member": "NiSi(010)", "note": "No temperature can be given in rev-vdW-DF2, r²SCAN+rVV10, optB88-vdW and RPBE. Any metal from the precursor by itself grows at this compound face's rates, though it would soon cover the face, so such growth may be false. At 325 to 400 °C in rev-vdW-DF2; 400 to 550 °C in r²SCAN+rVV10; 350 to 400 °C in optB88-vdW the deposit rises in step with the precursor's dose, though the precursor alone deposits almost nothing. That run has only the shared steps, and may crowd the precursor's own O, N or Si differently, so either result may be false. As the precursor lands, a ligand already lets go of much of its hold on the metal, so its binding includes that, and its first barriers aren't those of the whole molecule. Whether a search finds such a form is partly chance, and can make similar precursors' binding differ by over 2 eV. The precursor's carbon has no sink in the model's main runs, so any that stays shuts the face, and limits the growth by assumption. A lack of deposition by the precursor alone, or a window's upper end, is therefore no sign that it's stable. In the other limit, if its carbon can also become graphite with no barrier, which may be too easy, the precursor alone still stops up to 650 °C in rev-vdW-DF2. Other residues, or fragments that don't reach bare C, can still shut the face, so that is no sign of stability either."}, {"member": "NiSi(111)", "note": "No temperature can be given in RPBE. Any metal from the precursor by itself grows at this compound face's rates, though it would soon cover the face, so such growth may be false. At 550 to 600 °C in optB88-vdW the deposit rises in step with the precursor's dose, though the precursor alone deposits almost nothing. That run has only the shared steps, and may crowd the precursor's own O, N or Si differently, so either result may be false. As the precursor lands, a ligand already lets go of much of its hold on the metal, so its binding includes that, and its first barriers aren't those of the whole molecule. Whether a search finds such a form is partly chance, and can make similar precursors' binding differ by over 2 eV. The precursor's carbon has no sink in the model's main runs, so any that stays shuts the face, and limits the growth by assumption. A lack of deposition by the precursor alone, or a window's upper end, is therefore no sign that it's stable. Only bare C atoms and chains become graphite, so any other fragments can jam the face, and delay that by over 100 K.", "r²SCAN+rVV10": 698.0, "optB88-vdW": 673.0}, {"member": "NiSi₂(111)", "note": "No temperature can be given in RPBE. With shared crowding, none. Any metal from the precursor by itself grows at this compound face's rates, though it would soon cover the face, so such growth may be false. As the precursor lands, a ligand already lets go of much of its hold on the metal, so its binding includes that, and its first barriers aren't those of the whole molecule. Whether a search finds such a form is partly chance, and can make similar precursors' binding differ by over 2 eV. The precursor's carbon has no sink in the model's main runs, so any that stays shuts the face, and limits the growth by assumption. A lack of deposition by the precursor alone, or a window's upper end, is therefore no sign that it's stable. Only bare C atoms and chains become graphite, so any other fragments can jam the face, and delay that by over 100 K.", "r²SCAN+rVV10": 673.0}, {"member": "δ-Ni₂Si(100)", "note": "No temperature can be given in RPBE. Perhaps lower in optB88-vdW. With shared crowding, 323 K. Any metal from the precursor by itself grows at this compound face's rates, though it would soon cover the face, so such growth may be false. The precursor's carbon has no sink in the model's main runs, so any that stays shuts the face, and limits the growth by assumption. A lack of deposition by the precursor alone, or a window's upper end, is therefore no sign that it's stable. In the other limit, if its carbon can also become graphite with no barrier, which may be too easy, the precursor alone first goes on depositing at 200 °C in rev-vdW-DF2. Only bare C atoms and chains become graphite, so any other fragments can jam the face, and delay that by over 100 K.", "rev-vdW-DF2": 473.0, "r²SCAN+rVV10": 548.0, "optB88-vdW": 323.0}]}, {"quantity": "the width of the film's window of self-limited growth up to 400 °C, in K (25 for each temperature in it)", "methods_and_checks": ["Our own mean-field simulations of thermal ALD on one face of the film, every 25 °C from 50 to 650 °C, with rate constants from plane-wave DFT: rev-vdW-DF2's structures and vibrations, and each functional's single points. Doses are 10 Pa of the precursor for 2 s and 100 Pa of each co-reactant for 10 s. optB88-vdW is close kin to rev-vdW-DF2, and RPBE has no dispersion, which can give a molecule a false barrier to landing. The model has only the film's own surface and buries free carbon only where a quantity says so, so it can miss the decomposition that ends a real window. It assumes that by-products never return, so that an uphill cycle can run, that a dose of Si or B limits itself, and that just one layer of a compound film can react in a cycle, and mixes freely. It also assumes that H and a co-reactant's own species don't crowd the precursor's, though in DFT's layers they do. Many windows rest on that, so a note gives rev-vdW-DF2's value with shared crowding where it differs. Each cycle has its own list of steps, whose choice can change a carbon-bearing precursor's growth hundreds of times, and decide whether there is any. A full layer can jam, since a step's products need their whole size in it, which can give a false lack of growth. Growth can be very sensitive to those sizes: making one residue 7% smaller cut one cycle's a hundredfold, and giving fragments that differ only in H their own sizes, in place of one, moved some onsets by over 200 K, in several functionals alike. Growth counts as the film's where it's near its composition, the precursor doesn't go on depositing with its residues, and no one foreign solid stays favoured, with over one atom a nm² of its foreign elements on the face, through all the doses (in unlimited growth, the precursor's) of the last cycle, or of most of the last ones where they swing. One usually is after some dose, so a real film may be impure. Growth doesn't count as self-limited where a longer dose of the precursor, or of a co-reactant with Al or Zn, was found to raise the deposit steeply, to several layers. All four functionals put every checked deposition from a halide, a carbonyl or RuO4 too far uphill, by about half of its enthalpy's mean size, so a lack of growth, or etching, may be false even where they agree. This model missed our pass mark against published processes (70% of each outcome right, and temperatures within 50 K, better than guessing their median and 75% in order). So did an earlier version, whose cases guided its changes. It ran at its own doses, on flat faces, and is fitted to no case, but wasn't built blind to any. Growth counted, self-limited or not, at any temperature that the paper tried, unless one foreign solid stayed favoured. The figures are rev-vdW-DF2's. Its new cases are too few for a pass. Of 6 processes that grew the metal, it grew it in 3, but all of those are just old cases with one more dose. In 6 that grew an oxide or a nitride, it grew no metal, but nothing else either. For 7 precursors, its temperatures of decomposition were a mean 219 K from the published ones (42% of the absolute temperature; +162 K with its sign), or 120 K (23%; +40 K) if their carbon can become graphite, against 85 K for guessing their median. Many of the published ones are only upper bounds, and one is disputed. On the old cases, which are no test of the changes, it grew the metal in 19 of the 24 that did (RPBE in 4, and rev-vdW-DF2 in 2 if every adsorbate crowds every other), and wrongly in 3 of the 11 that didn't. It was off by 78 K (16%; +58 K) in 18 lowest reported temperatures of growth, against 47 K for guessing, and by 267 K (50%; +255 K) in 8 of decomposition, or 126 K (24%; +37 K) with graphite, against 86 K. Temperatures outside 50 to 650 °C count as those ends, and without graphite 9 of the 15 precursors didn't decompose below 650 °C. Most of the processes that grew the metal burn the ligands of Ru, Rh or Ir, and none confirms the model's growth from a chloride, or of a silicide or an aluminide. The model also missed our pass mark on published processes for Co, Cu, Ni, Pt, W and four nitrides, with no silicide or aluminide among them. They were listed beforehand, but the model was then changed after runs on closely related cycles, and a few weren't calculated. In rev-vdW-DF2 it grew the metal in 13 of 15 that did (7 if every adsorbate crowds every other, and 4 in RPBE), though two of those were only a Cu precursor's own decomposition. The count stayed at 13 until more of nitrogen's steps were added, which made it 14, but that came after these results had been seen, so the gain is no test. It grew the metal in just 2 of 12 more that had been set aside as poorer tests. It grew a conducting nitride in 2 of 10 that did, and only from 450 °C. Of 28 that gave an oxide, another nitride or nothing, it wrongly grew the conductor in 11 (4 with that crowding), and nothing in 14. With O₂ or O₃ as the only co-reactant, all 12 processes of Co, Cu, Ni and W really gave oxides, but it gave the metal in 7. It was off by a mean 122 K (23% of the absolute temperature; +89 K with its sign) in 11 lowest reported temperatures of growth, most of all on the nitrides, against 79 K for guessing their median. In 11 temperatures of decomposition, many only bounds and none on Cu or Ni, it was off by 264 K (51%; +264 K), or 135 K (26%; +84 K) with graphite, against 66 K. Those figures count as 650 °C the 2 that didn't grow below that, and the 7 that didn't decompose (1 with graphite)."], "members": [{"member": "NiSi(010)", "note": "Any metal from the precursor by itself grows at this compound face's rates, though it would soon cover the face, so such growth may be false. At 325 to 400 °C in rev-vdW-DF2; 400 to 550 °C in r²SCAN+rVV10; 350 to 400 °C in optB88-vdW the deposit rises in step with the precursor's dose, though the precursor alone deposits almost nothing. That run has only the shared steps, and may crowd the precursor's own O, N or Si differently, so either result may be false. As the precursor lands, a ligand already lets go of much of its hold on the metal, so its binding includes that, and its first barriers aren't those of the whole molecule. Whether a search finds such a form is partly chance, and can make similar precursors' binding differ by over 2 eV. The precursor's carbon has no sink in the model's main runs, so any that stays shuts the face, and limits the growth by assumption. A lack of deposition by the precursor alone, or a window's upper end, is therefore no sign that it's stable. In the other limit, if its carbon can also become graphite with no barrier, which may be too easy, the precursor alone still stops up to 650 °C in rev-vdW-DF2. Other residues, or fragments that don't reach bare C, can still shut the face, so that is no sign of stability either. In rev-vdW-DF2 at 400 °C a dose converts or removes nearly all of the main solid in the one layer within reach, so with a deeper reach it might go on.", "rev-vdW-DF2": 0.0, "optB88-vdW": 0.0}, {"member": "NiSi(111)", "note": "Any metal from the precursor by itself grows at this compound face's rates, though it would soon cover the face, so such growth may be false. At 550 to 600 °C in optB88-vdW the deposit rises in step with the precursor's dose, though the precursor alone deposits almost nothing. That run has only the shared steps, and may crowd the precursor's own O, N or Si differently, so either result may be false. As the precursor lands, a ligand already lets go of much of its hold on the metal, so its binding includes that, and its first barriers aren't those of the whole molecule. Whether a search finds such a form is partly chance, and can make similar precursors' binding differ by over 2 eV. The precursor's carbon has no sink in the model's main runs, so any that stays shuts the face, and limits the growth by assumption. A lack of deposition by the precursor alone, or a window's upper end, is therefore no sign that it's stable. Only bare C atoms and chains become graphite, so any other fragments can jam the face, and delay that by over 100 K.", "rev-vdW-DF2": 0.0, "optB88-vdW": 0.0}, {"member": "NiSi₂(111)", "note": "Any metal from the precursor by itself grows at this compound face's rates, though it would soon cover the face, so such growth may be false. As the precursor lands, a ligand already lets go of much of its hold on the metal, so its binding includes that, and its first barriers aren't those of the whole molecule. Whether a search finds such a form is partly chance, and can make similar precursors' binding differ by over 2 eV. The precursor's carbon has no sink in the model's main runs, so any that stays shuts the face, and limits the growth by assumption. A lack of deposition by the precursor alone, or a window's upper end, is therefore no sign that it's stable. Only bare C atoms and chains become graphite, so any other fragments can jam the face, and delay that by over 100 K.", "rev-vdW-DF2": 0.0, "optB88-vdW": 0.0}, {"member": "δ-Ni₂Si(100)", "note": "Any metal from the precursor by itself grows at this compound face's rates, though it would soon cover the face, so such growth may be false. The precursor's carbon has no sink in the model's main runs, so any that stays shuts the face, and limits the growth by assumption. A lack of deposition by the precursor alone, or a window's upper end, is therefore no sign that it's stable. In the other limit, if its carbon can also become graphite with no barrier, which may be too easy, the precursor alone first goes on depositing at 200 °C in rev-vdW-DF2. Only bare C atoms and chains become graphite, so any other fragments can jam the face, and delay that by over 100 K. At 200 °C in r²SCAN+rVV10; 275 °C in optB88-vdW the cycles don't settle, but swing, and their mean is given. Such swings need the model's uniform layer, and may not be real. In rev-vdW-DF2 at 225 to 300 °C a dose converts or removes nearly all of the main solid in the one layer within reach, so with a deeper reach it might go on. Near or below the simulated amounts of Si*, DFT's layers rebuild the face or react, so their saturation is unsure, and a real face may go on reacting.", "rev-vdW-DF2": 0.0, "optB88-vdW": 0.0}]}]}